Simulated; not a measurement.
{"formula": "Mg2(SeO3)F2", "space_group": "Pnma", "property": "infrared spectrum", "method": {"name": "r²SCAN, from the harmonic vibrations at Γ and the Born charges", "program": "dft", "known_error": "In our tests of r²SCAN on 200 measured infrared and Raman lines of 41 crystals, half of the frequencies were within 1.6% and nine in ten within 7%, soft ones worst, but no intensity was compared with a measurement."}, "notes": ["By symmetry, the optical modes are 13Ag + 11B1g + 13B2g + 11B3g, seen in Raman spectra alone; 12B1u + 10B2u + 12B3u, seen in infrared spectra alone; and 11Au, seen in neither.", "Only a few kinds of bond are examined in naming a mode's motion, so it may also stretch others.", "The lines are at their harmonic, transverse frequencies. Stability away from Γ wasn't calculated. Intensities are areas, averaged over directions and for a mole of the formula as it's written. A relative one has the largest as 100, and is null where symmetry forbids the line. Brackets give the direction of the field that is absorbed. Only the main shares of the kinetic energy are given.", "The remaining notes are on the crystal's structure and ground state.", "The gap in r²SCAN is typically 20 to 30% too narrow, by our tests."], "values": {"infrared_active_lines": 34, "strongest_line_cm-1": 750, "its_intensity_km_per_mol": 563, "total_intensity_km_per_mol": 3411, "highest_polar_longitudinal_frequency_cm-1": 866, "lines": [{"frequency_cm-1": 99, "symmetry": "Au", "relative_intensity": null, "raman_active": false, "kinetic_energy": "Se 33%, Mg 31%, F 19%"}, {"frequency_cm-1": 117, "symmetry": "Ag", "relative_intensity": null, "raman_active": true, "kinetic_energy": "Se 74%, O 22%", "motion": "shifts SeO₃ groups"}, {"frequency_cm-1": 118, "symmetry": "B1u (∥ c)", "relative_intensity": 1, "raman_active": false, "kinetic_energy": "Se 42%, O 39%, F 16%", "motion": "shifts SeO₃ groups"}, {"frequency_cm-1": 122, "symmetry": "B2u (∥ b)", "relative_intensity": 0, "raman_active": false, "kinetic_energy": "Mg 49%, F 37%"}, {"frequency_cm-1": 131, "symmetry": "B2g", "relative_intensity": null, "raman_active": true, "kinetic_energy": "Se 68%, O 28%", "motion": "shifts SeO₃ groups"}, {"frequency_cm-1": 137, "symmetry": "B2g", "relative_intensity": null, "raman_active": true, "kinetic_energy": "Se 49%, O 36%", "motion": "shifts SeO₃ groups"}, {"frequency_cm-1": 138, "symmetry": "B3u (∥ a)", "relative_intensity": 2, "raman_active": false, "kinetic_energy": "Se 45%, O 38%"}, {"frequency_cm-1": 146, "symmetry": "Ag", "relative_intensity": null, "raman_active": true, "kinetic_energy": "Se 53%, O 39%", "motion": "shifts SeO₃ groups"}, {"frequency_cm-1": 153, "symmetry": "B3g", "relative_intensity": null, "raman_active": true, "kinetic_energy": "Se 47%, O 26%, F 16%"}, {"frequency_cm-1": 155, "symmetry": "B3u (∥ a)", "relative_intensity": 5, "raman_active": false, "kinetic_energy": "Se 33%, O 33%, Mg 18%"}, {"frequency_cm-1": 159, "symmetry": "Au", "relative_intensity": null, "raman_active": false, "kinetic_energy": "F 37%, Se 31%, O 20%"}, {"frequency_cm-1": 169, "symmetry": "B3g", "relative_intensity": null, "raman_active": true, "kinetic_energy": "F 51%, O 23%, Mg 18%"}, {"frequency_cm-1": 176, "symmetry": "B1u (∥ c)", "relative_intensity": 0, "raman_active": false, "kinetic_energy": "Se 35%, F 31%, O 24%"}, {"frequency_cm-1": 178, "symmetry": "B1g", "relative_intensity": null, "raman_active": true, "kinetic_energy": "F 53%, O 30%"}, {"frequency_cm-1": 180, "symmetry": "B2u (∥ b)", "relative_intensity": 0, "raman_active": false, "kinetic_energy": "O 40%, F 29%, Mg 24%"}, {"frequency_cm-1": 189, "symmetry": "Au", "relative_intensity": null, "raman_active": false, "kinetic_energy": "O 60%, Mg 31%"}, {"frequency_cm-1": 193, "symmetry": "B3u (∥ a)", "relative_intensity": 0, "raman_active": false, "kinetic_energy": "F 71%, Mg 22%"}, {"frequency_cm-1": 199, "symmetry": "B1g", "relative_intensity": null, "raman_active": true, "kinetic_energy": "Se 77%, O 19%", "motion": "shifts SeO₃ groups"}, {"frequency_cm-1": 200, "symmetry": "Ag", "relative_intensity": null, "raman_active": true, "kinetic_energy": "F 63%, O 18%"}, {"frequency_cm-1": 204, "symmetry": "B2g", "relative_intensity": null, "raman_active": true, "kinetic_energy": "F 68%, O 23%"}, {"frequency_cm-1": 209, "symmetry": "B3u (∥ a)", "relative_intensity": 15, "raman_active": false, "kinetic_energy": "Mg 36%, O 26%, Se 19%"}, {"frequency_cm-1": 218, "symmetry": "Au", "relative_intensity": null, "raman_active": false, "kinetic_energy": "F 62%, Mg 21%"}, {"frequency_cm-1": 220, "symmetry": "Ag", "relative_intensity": null, "raman_active": true, "kinetic_energy": "O 56%, F 29%"}, {"frequency_cm-1": 223, "symmetry": "B2u (∥ b)", "relative_intensity": 8, "raman_active": false, "kinetic_energy": "F 55%, Se 23%"}, {"frequency_cm-1": 223, "symmetry": "B1g", "relative_intensity": null, "raman_active": true, "kinetic_energy": "F 53%, Mg 34%"}, {"frequency_cm-1": 238, "symmetry": "B2g", "relative_intensity": null, "raman_active": true, "kinetic_energy": "O 42%, Mg 26%, Se 19%"}, {"frequency_cm-1": 238, "symmetry": "B3g", "relative_intensity": null, "raman_active": true, "kinetic_energy": "O 44%, Mg 36%, Se 17%"}, {"frequency_cm-1": 239, "symmetry": "Ag", "relative_intensity": null, "raman_active": true, "kinetic_energy": "Mg 54%, F 35%"}, {"frequency_cm-1": 243, "symmetry": "B1u (∥ c)", "relative_intensity": 0, "raman_active": false, "kinetic_energy": "F 56%, Mg 23%"}, {"frequency_cm-1": 253, "symmetry": "B1g", "relative_intensity": null, "raman_active": true, "kinetic_energy": "Mg 71%, O 16%"}, {"frequency_cm-1": 262, "symmetry": "B3g", "relative_intensity": null, "raman_active": true, "kinetic_energy": "F 53%, Mg 22%, O 22%"}, {"frequency_cm-1": 272, "symmetry": "B1u (∥ c)", "relative_intensity": 4, "raman_active": false, "kinetic_energy": "O 53%, F 24%"}, {"frequency_cm-1": 278, "symmetry": "B2g", "relative_intensity": null, "raman_active": true, "kinetic_energy": "F 51%, Mg 24%, O 19%"}, {"frequency_cm-1": 278, "symmetry": "B1g", "relative_intensity": null, "raman_active": true, "kinetic_energy": "F 66%, O 26%"}, {"frequency_cm-1": 281, "symmetry": "B2u (∥ b)", "relative_intensity": 8, "raman_active": false, "kinetic_energy": "O 66%, Mg 29%", "motion": "turns SeO₃ groups"}, {"frequency_cm-1": 287, "symmetry": "Au", "relative_intensity": null, "raman_active": false, "kinetic_energy": "F 43%, Mg 35%, O 21%"}, {"frequency_cm-1": 292, "symmetry": "B1u (∥ c)", "relative_intensity": 16, "raman_active": false, "kinetic_energy": "Mg 67%, O 20%"}, {"frequency_cm-1": 293, "symmetry": "Ag", "relative_intensity": null, "raman_active": true, "kinetic_energy": "F 68%, Mg 27%"}, {"frequency_cm-1": 299, "symmetry": "B1g", "relative_intensity": null, "raman_active": true, "kinetic_energy": "Mg 56%, O 37%"}, {"frequency_cm-1": 307, "symmetry": "B2u (∥ b)", "relative_intensity": 47, "raman_active": false, "kinetic_energy": "Mg 52%, F 32%"}, {"frequency_cm-1": 311, "symmetry": "B3u (∥ a)", "relative_intensity": 0, "raman_active": false, "kinetic_energy": "O 34%, F 30%, Se 18%"}, {"frequency_cm-1": 314, "symmetry": "Ag", "relative_intensity": null, "raman_active": true, "kinetic_energy": "Mg 87%", "motion": "stretches Mg–O"}, {"frequency_cm-1": 318, "symmetry": "B3g", "relative_intensity": null, "raman_active": true, "kinetic_energy": "O 49%, F 45%"}, {"frequency_cm-1": 319, "symmetry": "B2g", "relative_intensity": null, "raman_active": true, "kinetic_energy": "Mg 48%, O 26%, F 20%"}, {"frequency_cm-1": 329, "symmetry": "B1u (∥ c)", "relative_intensity": 0, "raman_active": false, "kinetic_energy": "F 82%", "motion": "stretches Mg–F"}, {"frequency_cm-1": 330, "symmetry": "B1g", "relative_intensity": null, "raman_active": true, "kinetic_energy": "Mg 51%, O 44%", "motion": "stretches Mg–O"}, {"frequency_cm-1": 340, "symmetry": "Au", "relative_intensity": null, "raman_active": false, "kinetic_energy": "O 53%, F 34%"}, {"frequency_cm-1": 345, "symmetry": "B3u (∥ a)", "relative_intensity": 2, "raman_active": false, "kinetic_energy": "Mg 55%, F 28%"}, {"frequency_cm-1": 352, "symmetry": "B3g", "relative_intensity": null, "raman_active": true, "kinetic_energy": "Mg 78%", "motion": "stretches Mg–O"}, {"frequency_cm-1": 358, "symmetry": "Au", "relative_intensity": null, "raman_active": false, "kinetic_energy": "Mg 41%, F 41%, O 17%", "motion": "stretches Mg–F"}, {"frequency_cm-1": 358, "symmetry": "B3g", "relative_intensity": null, "raman_active": true, "kinetic_energy": "F 49%, O 29%, Mg 21%", "motion": "stretches Mg–F"}, {"frequency_cm-1": 363, "symmetry": "B2g", "relative_intensity": null, "raman_active": true, "kinetic_energy": "Mg 52%, F 34%", "motion": "stretches Mg–F"}, {"frequency_cm-1": 365, "symmetry": "Ag", "relative_intensity": null, "raman_active": true, "kinetic_energy": "Mg 56%, O 26%"}, {"frequency_cm-1": 377, "symmetry": "B1u (∥ c)", "relative_intensity": 52, "raman_active": false, "kinetic_energy": "Mg 53%, F 22%, O 22%", "motion": "stretches Mg–F"}, {"frequency_cm-1": 378, "symmetry": "B2u (∥ b)", "relative_intensity": 55, "raman_active": false, "kinetic_energy": "F 47%, Mg 44%", "motion": "stretches Mg–F"}, {"frequency_cm-1": 379, "symmetry": "Au", "relative_intensity": null, "raman_active": false, "kinetic_energy": "Mg 56%, F 41%", "motion": "stretches Mg–F"}, {"frequency_cm-1": 383, "symmetry": "B1u (∥ c)", "relative_intensity": 21, "raman_active": false, "kinetic_energy": "Mg 44%, F 30%, O 23%", "motion": "stretches Mg–F"}, {"frequency_cm-1": 386, "symmetry": "B3u (∥ a)", "relative_intensity": 59, "raman_active": false, "kinetic_energy": "F 44%, O 30%, Mg 25%", "motion": "stretches Mg–F"}, {"frequency_cm-1": 393, "symmetry": "B1g", "relative_intensity": null, "raman_active": true, "kinetic_energy": "O 42%, Mg 35%, F 21%", "motion": "stretches Mg–O and Mg–F"}, {"frequency_cm-1": 404, "symmetry": "Ag", "relative_intensity": null, "raman_active": true, "kinetic_energy": "O 52%, Mg 30%", "motion": "bends SeO₃ groups"}, {"frequency_cm-1": 405, "symmetry": "B2u (∥ b)", "relative_intensity": 0, "raman_active": false, "kinetic_energy": "Mg 42%, F 29%, O 27%", "motion": "stretches Mg–F and Mg–O"}, {"frequency_cm-1": 412, "symmetry": "B2g", "relative_intensity": null, "raman_active": true, "kinetic_energy": "O 47%, Mg 28%, F 22%"}, {"frequency_cm-1": 412, "symmetry": "B2u (∥ b)", "relative_intensity": 11, "raman_active": false, "kinetic_energy": "O 38%, F 38%, Mg 23%", "motion": "stretches Mg–F and Mg–O"}, {"frequency_cm-1": 417, "symmetry": "B3g", "relative_intensity": null, "raman_active": true, "kinetic_energy": "Mg 85%", "motion": "stretches Mg–F and Mg–O"}, {"frequency_cm-1": 420, "symmetry": "B3u (∥ a)", "relative_intensity": 16, "raman_active": false, "kinetic_energy": "F 43%, O 39%, Mg 16%", "motion": "stretches Mg–F"}, {"frequency_cm-1": 423, "symmetry": "B2g", "relative_intensity": null, "raman_active": true, "kinetic_energy": "Mg 78%"}, {"frequency_cm-1": 446, "symmetry": "Au", "relative_intensity": null, "raman_active": false, "kinetic_energy": "O 48%, Mg 40%", "motion": "stretches Mg–O"}, {"frequency_cm-1": 447, "symmetry": "B3g", "relative_intensity": null, "raman_active": true, "kinetic_energy": "F 46%, O 39%", "motion": "stretches Mg–F and Mg–O"}, {"frequency_cm-1": 448, "symmetry": "B3u (∥ a)", "relative_intensity": 0, "raman_active": false, "kinetic_energy": "Mg 54%, O 24%, F 20%"}, {"frequency_cm-1": 451, "symmetry": "B1u (∥ c)", "relative_intensity": 6, "raman_active": false, "kinetic_energy": "Mg 49%, O 31%"}, {"frequency_cm-1": 456, "symmetry": "B2g", "relative_intensity": null, "raman_active": true, "kinetic_energy": "F 56%, Mg 29%", "motion": "stretches Mg–F"}, {"frequency_cm-1": 462, "symmetry": "B1g", "relative_intensity": null, "raman_active": true, "kinetic_energy": "F 79%, Mg 18%", "motion": "stretches Mg–F"}, {"frequency_cm-1": 464, "symmetry": "Ag", "relative_intensity": null, "raman_active": true, "kinetic_energy": "F 73%, Mg 17%", "motion": "stretches Mg–F"}, {"frequency_cm-1": 486, "symmetry": "B2u (∥ b)", "relative_intensity": 8, "raman_active": false, "kinetic_energy": "O 88%", "motion": "bends SeO₃ groups"}, {"frequency_cm-1": 498, "symmetry": "B3g", "relative_intensity": null, "raman_active": true, "kinetic_energy": "O 58%, F 32%", "motion": "stretches Mg–O and Mg–F"}, {"frequency_cm-1": 500, "symmetry": "Au", "relative_intensity": null, "raman_active": false, "kinetic_energy": "O 71%, Mg 20%", "motion": "bends SeO₃ groups"}, {"frequency_cm-1": 500, "symmetry": "B1g", "relative_intensity": null, "raman_active": true, "kinetic_energy": "O 87%", "motion": "bends SeO₃ groups"}, {"frequency_cm-1": 503, "symmetry": "Ag", "relative_intensity": null, "raman_active": true, "kinetic_energy": "O 87%", "motion": "bends SeO₃ groups"}, {"frequency_cm-1": 518, "symmetry": "B2g", "relative_intensity": null, "raman_active": true, "kinetic_energy": "O 76%", "motion": "bends SeO₃ groups"}, {"frequency_cm-1": 524, "symmetry": "B1u (∥ c)", "relative_intensity": 23, "raman_active": false, "kinetic_energy": "O 80%", "motion": "bends SeO₃ groups"}, {"frequency_cm-1": 533, "symmetry": "B3u (∥ a)", "relative_intensity": 26, "raman_active": false, "kinetic_energy": "O 67%, Mg 19%", "motion": "bends SeO₃ groups"}, {"frequency_cm-1": 688, "symmetry": "B3u (∥ a)", "relative_intensity": 62, "raman_active": false, "kinetic_energy": "O 82%, Se 16%", "motion": "stretches Se–O antisymmetrically"}, {"frequency_cm-1": 690, "symmetry": "Ag", "relative_intensity": null, "raman_active": true, "kinetic_energy": "O 83%, Se 16%", "motion": "stretches Se–O antisymmetrically"}, {"frequency_cm-1": 711, "symmetry": "B1u (∥ c)", "relative_intensity": 18, "raman_active": false, "kinetic_energy": "O 82%, Se 17%", "motion": "stretches Se–O antisymmetrically"}, {"frequency_cm-1": 727, "symmetry": "B2g", "relative_intensity": null, "raman_active": true, "kinetic_energy": "O 82%", "motion": "stretches Se–O"}, {"frequency_cm-1": 739, "symmetry": "Au", "relative_intensity": null, "raman_active": false, "kinetic_energy": "O 81%, Se 19%", "motion": "stretches Se–O antisymmetrically"}, {"frequency_cm-1": 750, "symmetry": "B2u (∥ b)", "relative_intensity": 100, "raman_active": false, "kinetic_energy": "O 81%, Se 18%", "motion": "stretches Se–O antisymmetrically"}, {"frequency_cm-1": 815, "symmetry": "B3g", "relative_intensity": null, "raman_active": true, "kinetic_energy": "O 84%", "motion": "stretches Se–O antisymmetrically"}, {"frequency_cm-1": 837, "symmetry": "B3u (∥ a)", "relative_intensity": 23, "raman_active": false, "kinetic_energy": "O 88%", "motion": "stretches Se–O symmetrically"}, {"frequency_cm-1": 839, "symmetry": "B1u (∥ c)", "relative_intensity": 14, "raman_active": false, "kinetic_energy": "O 88%", "motion": "stretches Se–O symmetrically"}, {"frequency_cm-1": 854, "symmetry": "Ag", "relative_intensity": null, "raman_active": true, "kinetic_energy": "O 91%", "motion": "stretches Se–O symmetrically"}, {"frequency_cm-1": 859, "symmetry": "B1g", "relative_intensity": null, "raman_active": true, "kinetic_energy": "O 84%, Se 15%", "motion": "stretches Se–O antisymmetrically"}, {"frequency_cm-1": 867, "symmetry": "B2g", "relative_intensity": null, "raman_active": true, "kinetic_energy": "O 88%", "motion": "stretches Se–O"}]}, "structure": {"cell": {"a": 7.156, "b": 10.107, "c": 5.193}, "sites": [["Mg", "8d", 0.0938, 0.0629, 0.2469], ["Se", "4c", 0.3193, 0.25, 0.8477], ["O", "4c", 0.163, 0.25, 0.1027], ["O", "8d", 0.0407, 0.621, 0.4273], ["F", "8d", 0.159, 0.5417, 0.9251]], "relaxed_in": "r²SCAN", "starting_structure": "a guess, made by putting other elements into another crystal's structure, and relaxing or resizing it with learned potentials"}, "ground_state": {"method": "r²SCAN", "program": "dft", "energy_above_hull_meV_per_atom": 0, "magnetic_order": "none"}, "notes_on_the_results": {"notes": ["The Born charges, as means over directions and each element's atoms, are 2.17 for Mg, 2.61 for Se, −1.55 for O and −1.15 for F. A line's dipole needn't follow from the mean Born charges, since their principal values run from 1.87 to 3.09 for Se and from −2.52 to −0.97 for O."]}, "run_times": {"this_property": ["r²SCAN DFPT Γ-point phonons, permittivity and Born charges with their ground state (32 atoms, 36 k-points, further k-points of its own for the field's response): 78 s on 16 vCPUs (AMD EPYC)."]}}